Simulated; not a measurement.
{"formula": "MgRuAl4", "space_group": "Pmma", "property": "orbital make-up of the electronic states", "method": {"name": "r²SCAN, with Löwdin's projections of the states", "program": "our DFT code", "known_error": "In our tests on 61 crystals, our DFT code and VASP agreed within 0.05 eV on a centre and 1 point on a share nine times in ten, but another choice of orbitals often changes a share by 10 to 60% of itself, and typically moves a centre by 0.1 eV, or by 0.3 for an early metal's d and 0.7 for a metal's p."}, "notes": ["Our DFT code projects the states on free atoms' orbitals, made orthogonal by Löwdin's method, and our own script averages over energy, so counts and shares are approximate.", "A shell's centre is the mean energy of the middle 80% of its filled states, over all its element's atoms, and its marks are the means around their 10% and 90% points. Its count includes its share of the bonds, so a formally empty shell has one too.", "Energies are from the Fermi level, and states are counted down to −12 eV, or −17 for Al 3p. A shell may have gaps between its marks, so its centre is a mean and needn't be a level. Weight in a distant band can pull a mark far out, and the centre too.", "Densities of states are of both spins, and are converged to about 5%, except beside narrow peaks and in dips. Those at the Fermi level are averaged over about 0.1 eV, so beside a steep edge they take in its tail.", "The rest of the states lies in shells that aren't named, such as most elements' outer s, or in no orbital, as between the atoms. Most metals' empty p shells aren't projected on, so their neighbours' counts and shares take in part of that weight."], "caution": "The crystal's structure or ground state is in some doubt; see the notes after the results.", "values": {"filled_shells": {"Ru 4d": {"electrons_per_atom": 7.8, "centre_eV": -2.75, "lower_mark_eV": -4.8, "upper_mark_eV": -1.1}, "Al 3p": {"electrons_per_atom": 2.3, "centre_eV": -3.72, "lower_mark_eV": -7.8, "upper_mark_eV": -0.8}}, "states_at_the_fermi_level_per_eV_per_atom": 0.26, "mean_states_per_eV_per_atom_in_ranges_from_the_fermi_level": {"−1.5 to 0 eV": 0.43, "−0.3 to 0 eV": 0.26, "0 to 0.3 eV": 0.25, "0 to 1.5 eV": 0.3}, "shares_at_the_fermi_level_percent": {"Al 3p": 51, "Ru 4d": 28, "the rest": 21}, "states_at_the_fermi_level_per_eV_per_atom_of_its_element": {"Ru 4d": 0.43, "Al 3p": 0.2}}, "structure": {"cell": {"a": 8.551, "b": 3.156, "c": 7.252}, "sites": [["Mg", "2e", 0.25, 0, 0.4419], ["Ru", "2e", 0.25, 0, 0.8219], ["Al", "2a", 0, 0, 0], ["Al", "2f", 0.25, 0.5, 0.0991], ["Al", "4j", 0.0421, 0.5, 0.6854]], "relaxed_in": "r²SCAN", "starting_structure": "a guess, made by putting other elements into a known structure and scaling its cell"}, "ground_state": {"method": "r²SCAN", "program": "our DFT code", "energy_above_hull_meV_per_atom": 56, "magnetic_order": "none"}, "notes_on_the_results": {"notes": ["Within 1.5 eV of the Fermi level the density of states, per eV and atom and averaged over about 0.1 eV, is highest (0.79) at −1.40 eV. Within 1.5 eV of the Fermi level it is lowest (0.19) at +0.60 eV.", "The remaining notes are on the crystal's structure and ground state.", "The crystal's relaxation moved far from the starting structure."]}, "run_times": {"this_property": ["Our DFT code, r²SCAN single point with density of states (12 atoms, 220 k-points, 1,512-point k-mesh for the density of states): 9 s on 16 vCPUs (AMD EPYC)."]}}